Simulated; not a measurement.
{"material": "amorphous Ge₃₀Si₁₀Sb₉Se₅₁", "family": "chalcogenide glasses", "design": {"Ge": 30, "As": 0, "Sb": 9, "Si": 10, "Ga": 0, "chalcogens": {"Se": 100}}, "nominal_atomic_percent": {"Ge": 30, "Si": 10, "Sb": 9, "Se": 51.0}, "method": "One small cell of this glass, which a learned potential quenched from the melt. r²SCAN-D3 in the DFT code relaxed the atoms without spin, in a cell whose volume the potential had set, and HSE06 was run on the result. A gap lies between a cell's highest filled and lowest empty levels at Γ. The gap without tail states leaves about four orbitals per hundred atoms out of each band. The formation energy is from the elements' crystals, with no correction. The quench is many orders of magnitude faster than any real melt's, and the glass has no hydrogen or pores, so a deposited film may be denser or lighter. This composition may crystallise or unmix when it is really melted. In tests r²SCAN-D3 lowered the potential's resting cells by 20 to 75 meV/atom, so the potential's structures are approximate.", "check_against_measurements": "None of these values has been checked against measurements.", "atoms_in_the_cell": {"Ge": 24, "Sb": 6, "Se": 40, "Si": 8}, "shows_crystalline_order": false, "formation_energy_ev_per_atom": -0.169, "r2scan_gap_ev": 0.847, "r2scan_gap_without_tail_states_ev": 1.458, "hse06_gap_ev": 1.159, "hse06_gap_without_tail_states_ev": 1.829, "relaxation": {"converged": true, "steps": 26, "energy_change_ev": -2.189, "largest_force_left_ev_per_angstrom": 0.057}, "structure_from_the_learned_potential": {"cubic_cell_side_angstrom": 13.088, "positions_angstrom": {"Ge": [[12.874, 12.298, 9.635], [4.38, 11.108, 10.112], [7.251, 12.633, 11.276], [0.157, 11.465, 0.821], [6.69, 12.951, 3.729], [8.804, 2.064, 8.348], [6.636, 3.864, 0.203], [7.407, 5.208, 5.978], [1.878, 9.378, 5.74], [9.175, 9.901, 2.995], [4.207, 0.116, 6.79], [6.599, 10.508, 5.998], [2.928, 1.719, 4.182], [3.404, 6.429, 0.074], [10.602, 9.9, 9.617], [11.061, 3.758, 6.109], [8.996, 7.115, 2.323], [12.446, 8.932, 11.075], [1.946, 7.267, 2.998], [5.876, 6.201, 0.77], [13.038, 12.451, 4.446], [0.798, 1.212, 2.98], [6.874, 2.259, 2.481], [0.614, 12.619, 6.967]], "Sb": [[4.856, 3.614, 3.786], [12.762, 8.032, 6.552], [3.743, 7.554, 5.007], [8.11, 8.852, 9.329], [12.322, 7.993, 3.714], [11.018, 10.289, 6.946]], "Se": [[12.857, 4.326, 8.211], [9.77, 4.819, 0.77], [12.114, 7.962, 0.294], [0.022, 4.562, 12.012], [12.549, 3.258, 2.986], [2.399, 5.186, 1.964], [1.067, 10.489, 3.623], [10.674, 12.346, 3.756], [0.85, 7.45, 9.798], [10.098, 2.556, 10.38], [0.468, 1.42, 10.319], [4.202, 12.717, 4.257], [10.43, 1.302, 0.469], [8.909, 2.844, 3.729], [5.972, 1.113, 9.693], [6.659, 6.501, 3.003], [5.142, 11.568, 12.559], [4.51, 2.783, 12.693], [2.751, 5.444, 6.211], [0.887, 10.852, 11.413], [10.317, 6.343, 4.227], [10.457, 6.331, 10.527], [10.565, 12.118, 10.427], [3.442, 8.731, 1.01], [6.872, 11.158, 9.24], [2.607, 11.097, 7.28], [2.147, 1.594, 6.549], [1.351, 0.496, 0.796], [3.608, 3.907, 9.32], [4.253, 8.676, 10.439], [6.736, 10.46, 3.314], [7.643, 12.744, 5.932], [11.114, 1.352, 7.176], [5.812, 3.061, 6.273], [7.076, 4.514, 10.93], [6.98, 8.122, 12.795], [8.673, 9.022, 6.659], [6.053, 6.373, 7.708], [9.317, 10.911, 0.742], [9.198, 4.495, 7.637]], "Si": [[11.919, 2.394, 9.089], [12.59, 5.659, 10.07], [10.491, 2.937, 2.079], [5.349, 3.096, 10.596], [10.925, 12.358, 1.458], [5.035, 9.269, 12.467], [4.58, 4.705, 7.401], [11.386, 5.94, 12.611]]}}, "structure_relaxed_by_dft": {"cubic_cell_side_angstrom": 13.088, "positions_angstrom": {"Ge": [[12.662, 11.886, 9.558], [4.076, 10.999, 10.186], [6.767, 12.671, 11.411], [0.211, 11.683, 0.764], [7.01, 12.624, 3.708], [8.931, 2.217, 8.531], [6.597, 4.021, 0.36], [7.648, 5.493, 5.972], [2.125, 9.59, 5.638], [9.319, 9.765, 3.069], [4.59, 0.195, 6.36], [6.5, 10.093, 6.148], [3.088, 1.886, 3.758], [3.334, 6.029, 0.09], [10.421, 9.833, 9.847], [11.1, 3.94, 6.192], [9.264, 6.964, 2.471], [12.295, 8.805, 11.162], [1.967, 7.319, 2.986], [5.792, 6.285, 1.06], [0.286, 12.511, 4.079], [0.972, 1.224, 2.496], [6.85, 2.285, 2.292], [0.833, 13.065, 6.553]], "Sb": [[4.883, 3.949, 3.58], [13.032, 8.243, 6.5], [3.894, 7.651, 4.893], [7.944, 8.801, 9.506], [12.462, 8.293, 3.641], [11.42, 10.47, 7.416]], "Se": [[13.064, 4.223, 8.255], [9.841, 4.789, 0.9], [12.023, 7.894, 0.335], [0.128, 4.551, 12.008], [12.517, 3.031, 3.142], [1.992, 5.171, 1.983], [1.543, 10.545, 3.457], [10.958, 12.265, 3.666], [0.65, 7.503, 9.738], [10.487, 2.449, 10.472], [0.795, 0.919, 9.704], [4.348, 12.832, 3.877], [10.018, 1.235, 0.607], [8.861, 2.909, 3.781], [5.325, 0.936, 9.828], [7.012, 6.318, 3.207], [4.656, 11.529, 12.712], [4.384, 2.984, 12.852], [2.732, 5.788, 6.33], [0.702, 10.748, 11.455], [10.767, 6.307, 4.249], [10.405, 6.099, 10.585], [10.446, 12.126, 10.529], [2.679, 8.471, 0.755], [6.661, 11.111, 9.409], [2.844, 11.344, 7.106], [2.144, 2.014, 5.986], [1.015, 0.837, 0.173], [3.759, 4.176, 9.371], [4.066, 8.554, 10.63], [6.832, 10.032, 3.617], [7.146, 12.555, 6.219], [11.071, 1.412, 7.094], [5.849, 3.429, 6.07], [7.308, 3.934, 11.076], [6.66, 8.36, 0.163], [8.658, 8.983, 6.976], [6.094, 6.65, 7.59], [9.194, 10.797, 0.865], [9.283, 4.635, 7.729]], "Si": [[12.113, 2.171, 8.992], [12.572, 5.572, 10.058], [10.469, 2.761, 2.212], [5.262, 3.017, 10.74], [10.902, 12.269, 1.326], [4.644, 9.226, 12.699], [4.616, 4.98, 7.386], [11.421, 5.821, 12.648]]}}, "run_times": ["a learned potential's quench at 0.5 K/ps in LAMMPS, 4 melts to a run, 4 runs (400 atoms): 6,892 to 6,969 s each on 4 vCPUs (AMD EPYC).", "a learned potential's quench of 6 small cells in LAMMPS (81 atoms): 243 s on 4 vCPUs (AMD EPYC).", "r²SCAN-D3 relaxation, 6 runs (78 to 81 atoms): 151 to 365 s each on 16 vCPUs (AMD EPYC, Intel Xeon).", "r²SCAN-D3 single point, 6 runs (78 to 81 atoms): 13 to 43 s each on 16 vCPUs (AMD EPYC, Intel Xeon).", "HSE06 single point, 6 runs (78 to 81 atoms): 38 to 47 s each on 16 vCPUs (AMD EPYC, Intel Xeon)."]}